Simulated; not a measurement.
{"series": "The size of Si on a site of Hf in crystals with a gap, at the charge 0", "what_changes": "the host", "about": "These values are gathered from the members' own records, and the series may have further members that aren't given here. A pair of members is compared in the methods that have both. The methods disagree on it if two put it in opposite orders, each by more than any stated margin, and it's otherwise too close to tell if one is within that margin. Signs are counted likewise. A percentage is null where the mean size is within the margin. Agreement between methods doesn't show that they're right.", "quantities": [{"quantity": "the relaxation volume, in Å³", "methods_and_checks": ["Plane-wave PAW DFT, from supercells' stresses, with each method on its own lattice. Against measurements, and as a share of their mean size, HSE06 missed the volumes of 12 dopants in Si, Ge, GaAs and diamond by 20% on average, the pressure shifts of 16 levels in Si, Ge, GaAs and InP by 19%, and the traceless dipoles of 6 defects in Si and diamond by 26%, with every clear sign right. Most of those levels' shifts are largely the band's own. No other host was checked, and so no oxide or nitride."], "members": [{"member": "monoclinic HfO2", "HSE06": -0.2, "DD-r²SCAN": 0.8, "r²SCAN": 0.7}, {"member": "polar Hf0.5Zr0.5O2 with its cations ordered", "HSE06": 6.7, "DD-r²SCAN": 6.5, "r²SCAN": 6.9}, {"member": "polar orthorhombic HfO2", "HSE06": -2.6, "DD-r²SCAN": -3.2, "r²SCAN": -2.8}, {"member": "zircon-type HfSiO4", "HSE06": -8.6, "DD-r²SCAN": -9.4, "r²SCAN": -11.9}], "agreement": {"margin": 0.7, "all methods": {"on_each_member's_sign": {"agree": 3, "disagree": 0, "too_close_to_tell": 1}, "on_each_pair's_order": {"agree": 6, "disagree": 0}}, "DD-r²SCAN against HSE06": {"on_each_member's_sign": {"agree": 3, "disagree": 0, "too_close_to_tell": 1}, "on_each_pair's_order": {"agree": 6, "disagree": 0}, "mean_difference": -0.15, "mean_absolute_difference_as_percent_of_the_mean_size": 14.4, "mean_absolute_difference_in_changes_between_members_as_percent_of_their_mean_size": 12.0}, "r²SCAN against HSE06": {"on_each_member's_sign": {"agree": 3, "disagree": 0, "too_close_to_tell": 1}, "on_each_pair's_order": {"agree": 6, "disagree": 0}, "mean_difference": -0.6, "mean_absolute_difference_as_percent_of_the_mean_size": 25.4, "mean_absolute_difference_in_changes_between_members_as_percent_of_their_mean_size": 26.9}}}]}